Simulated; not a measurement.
{"formula": "Sc8CoAl3", "space_group": "P6_3mc", "property": "Bader charges", "method": {"name": "r²SCAN, with Bader's analysis of the density", "program": "our DFT code", "known_error": "In our tests on over 100 crystals, our DFT code's and VASP's mean charges of an element differed by 0.01 e in the median, and by about 0.3 e at most, in perchlorates, where our DFT code's match a calculation with all the electrons."}, "notes": ["Sites are numbered by element in the order of the structure's list, and are given only where an element's atoms differ by 0.05 e or more.", "A Bader charge is not an oxidation state: in a salt it's usually smaller, and in an alloy it also counts how the atoms share the space.", "Our own script averages the atoms' charges, and gives any maximum of the density on a bond between two like atoms of a non-metal or metalloid to those atoms.", "Electrons between the atoms, as in an electride, count as an atom's unless the density has a maximum there."], "caution": "The crystal's structure or ground state is in some doubt; see the notes after the results.", "values": {"mean_charges_e": {"Sc": 1.26, "Co": -3.1, "Al": -2.34}, "charges_of_unlike_sites_e": {"Sc1": 1.33, "Sc2": 1.28, "Sc3": 1.23, "Sc4": 1.27}, "mean_basin_volumes_Å3": {"Sc": 13.7, "Co": 32.4, "Al": 35.5}}, "structure": {"cell": {"a": 9.549, "c": 6.285}, "sites": [["Sc", "2a", 0, 0, 0], ["Sc", "2b", "1/3", "2/3", 0.1101], ["Sc", "6c", 0.1765, 0.8235, 0.7724], ["Sc", "6c", 0.4717, 0.5283, 0.4894], ["Co", "2b", "1/3", "2/3", 0.7072], ["Al", "6c", 0.1631, 0.8369, 0.2493]], "relaxed_in": "r²SCAN", "starting_structure": "a guess, made by putting other elements into another crystal's structure, and relaxing or resizing it with learned potentials"}, "ground_state": {"method": "r²SCAN", "program": "our DFT code", "energy_above_hull_meV_per_atom": 0, "magnetic_order": "antiferromagnetic", "kind_of_order_is_decided_in_this_method": false}, "notes_on_the_results": {"notes": ["The remaining notes are on the crystal's structure and ground state.", "The magnetic order is undecided, since the lowest states are too close to rank with confidence. DFT often gives a metal weak moments that the real one lacks, so this one's may not be real."]}, "run_times": {"this_property": ["Our DFT code, r²SCAN single point with Bader charges (48 atoms, 108 k-points, spin-polarised): 11 min on 16 vCPUs (AMD EPYC)."]}}